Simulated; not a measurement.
{"series": "Single impacts of Ar at 25 eV on a rearranged form of amorphous SiO₂ with F, along the normal", "what_changes": "the aim", "about": "These values are gathered from the members' own records, and the series may have further members that aren't given here. A pair of members is compared in the methods that have both. The methods disagree on it if two put it in opposite orders, each by more than any stated margin, and it's otherwise too close to tell if one is within that margin. Signs are counted likewise. A percentage is null where the mean size is within the margin. Agreement between methods doesn't show that they're right.", "quantities": [{"quantity": "the share of its energy that the projectile takes away, in %", "methods_and_checks": ["Each value is from one trajectory of a neutral atom into a slab at rest, by Born–Oppenheimer dynamics in VASP in the functional that is named. It hasn't been checked against measurements. The periodic cells are small, which can change what leaves and the damage. Such cells were tested against much larger ones with Ar, on a learned potential. Where either cell lost an atom off its top, both lost as many in about 70%. The counts of broken bonds differed by 28% of their mean. Bonds are judged by distance."], "members": [{"member": "a point 0.1 Å from the highest Si atom", "note": "In r²SCAN: The Ar is reflected, and keeps 2.89 eV (11.6% of its energy). Nothing else leaves within 208 fs. Once relaxed, atoms of the slab that have moved by over 1 Å: 1 Si and 1 F (the deepest began 0.4 Å beneath the host's top). The furthest move is 7.00 Å. Bonds between its remaining atoms that are broken: 1 Si–F. New ones: 1 Si–F and 1 Si–O (1.65 to 1.81 Å).", "r²SCAN": 11.6}, {"member": "a point 0.1 Å from the highest atom, which is F", "note": "In r²SCAN: The Ar is reflected, and keeps 0.53 eV (2.1% of its energy). Nothing else leaves within 979 fs. Once relaxed, atoms of the slab that have moved by over 1 Å: 1 Si and 1 F (the deepest began 0.4 Å beneath the host's top). The furthest move is 10.17 Å. Bonds between its remaining atoms that are broken: 1 Si–F. New ones: 1 Si–F and 1 Si–O (1.69 to 1.81 Å). Its own record lists a doubt.", "r²SCAN": 2.1}, {"member": "a point 0.1 Å from the middle of the widest gap between the top atoms", "note": "In r²SCAN: The Ar is reflected, and keeps 0.55 eV (2.2% of its energy). Nothing else leaves within 554 fs. Once relaxed, atoms of the slab that have moved by over 1 Å: 1 Si and 2 O (the deepest began 6.3 Å beneath the host's top), of which 1 took a like atom's place. The furthest move is 1.94 Å. Bonds between its remaining atoms that are broken: 2 Si–O. New ones: 2 Si–O (1.59 to 1.86 Å). Its own record lists a doubt.", "r²SCAN": 2.2}, {"member": "point 1 of an evenly scattered sequence", "note": "In r²SCAN: The Ar is reflected, and keeps 0.60 eV (2.4% of its energy). Nothing else leaves within 569 fs. Once relaxed, atoms of the slab that have moved by over 1 Å: 1 Si and 1 F (the deepest began 2.3 Å beneath the host's top). The furthest move is 3.39 Å. Bonds between its remaining atoms that are broken: 1 Si–F. New ones: 1 Si–O and 1 Si–F (1.66 to 1.80 Å). Its own record lists a doubt.", "r²SCAN": 2.4}, {"member": "point 2 of an evenly scattered sequence", "note": "In r²SCAN: The Ar is reflected, and keeps 0.74 eV (3.0% of its energy). Nothing else leaves within 588 fs. Once relaxed, atoms of the slab that have moved by over 1 Å: 1 F (it began level with the host's top). The furthest move is 5.38 Å. Bonds between its remaining atoms that are broken: 1 Si–F. New ones: 1 Si–O and 1 Si–F (1.65 to 1.83 Å). Its own record lists a doubt.", "r²SCAN": 3.0}]}, {"quantity": "the projectile's greatest depth beneath the host's highest atom, in Å", "methods_and_checks": ["Each value is from one trajectory of a neutral atom into a slab at rest, by Born–Oppenheimer dynamics in VASP in the functional that is named. It hasn't been checked against measurements."], "members": [{"member": "a point 0.1 Å from the highest Si atom", "r²SCAN": -0.96}, {"member": "a point 0.1 Å from the highest atom, which is F", "note": "Its own record lists a doubt.", "r²SCAN": 3.2}, {"member": "a point 0.1 Å from the middle of the widest gap between the top atoms", "note": "Its own record lists a doubt.", "r²SCAN": 2.98}, {"member": "point 1 of an evenly scattered sequence", "note": "Its own record lists a doubt.", "r²SCAN": 1.29}, {"member": "point 2 of an evenly scattered sequence", "note": "Its own record lists a doubt.", "r²SCAN": 4.1}]}, {"quantity": "the greatest kinetic energy of any of the slab's atoms, in eV", "methods_and_checks": ["Each value is from one trajectory of a neutral atom into a slab at rest, by Born–Oppenheimer dynamics in VASP in the functional that is named. It hasn't been checked against measurements."], "members": [{"member": "a point 0.1 Å from the highest Si atom", "r²SCAN": 10.95}, {"member": "a point 0.1 Å from the highest atom, which is F", "note": "Its own record lists a doubt.", "r²SCAN": 12.45}, {"member": "a point 0.1 Å from the middle of the widest gap between the top atoms", "note": "Its own record lists a doubt.", "r²SCAN": 5.77}, {"member": "point 1 of an evenly scattered sequence", "note": "Its own record lists a doubt.", "r²SCAN": 14.96}, {"member": "point 2 of an evenly scattered sequence", "note": "Its own record lists a doubt.", "r²SCAN": 7.1}]}, {"quantity": "the potential energy at the step with the greatest force on the projectile, in eV", "methods_and_checks": ["Single points in VASP on structures from one r²SCAN trajectory for each member, counted from the slab at rest and the projectile far away. All the methods share those structures, and what an impact leaves is partly chance, so their agreement doesn't make a jump between members a trend. No such energy has been checked against a measurement."], "members": [{"member": "a point 0.1 Å from the highest Si atom", "r²SCAN": 7.09, "r²SCAN+rVV10": 7.0, "PBEsol": 6.65, "RPBE": 7.38}, {"member": "a point 0.1 Å from the highest atom, which is F", "note": "Its own record lists a doubt.", "r²SCAN": 10.17, "r²SCAN+rVV10": 10.11, "PBEsol": 9.73, "RPBE": 10.43}, {"member": "a point 0.1 Å from the middle of the widest gap between the top atoms", "note": "Its own record lists a doubt.", "r²SCAN": 12.65, "r²SCAN+rVV10": 12.4, "PBEsol": 11.79, "RPBE": 12.96}, {"member": "point 1 of an evenly scattered sequence", "note": "Its own record lists a doubt.", "r²SCAN": 8.56, "r²SCAN+rVV10": 8.44, "PBEsol": 8.06, "RPBE": 8.86}, {"member": "point 2 of an evenly scattered sequence", "note": "Its own record lists a doubt.", "r²SCAN": 8.11, "r²SCAN+rVV10": 8.04, "PBEsol": 7.75, "RPBE": 8.4}], "agreement": {"margin": 0.2, "all methods": {"on_each_member's_sign": {"agree": 5, "disagree": 0}, "on_each_pair's_order": {"agree": 10, "disagree": 0}}, "r²SCAN+rVV10 against r²SCAN": {"on_each_member's_sign": {"agree": 5, "disagree": 0}, "on_each_pair's_order": {"agree": 10, "disagree": 0}, "mean_difference": -0.118, "mean_absolute_difference_as_percent_of_the_mean_size": 1.3, "mean_absolute_difference_in_changes_between_members_as_percent_of_their_mean_size": 3.3}, "PBEsol against r²SCAN": {"on_each_member's_sign": {"agree": 5, "disagree": 0}, "on_each_pair's_order": {"agree": 10, "disagree": 0}, "mean_difference": -0.52, "mean_absolute_difference_as_percent_of_the_mean_size": 5.6, "mean_absolute_difference_in_changes_between_members_as_percent_of_their_mean_size": 8.0}, "RPBE against r²SCAN": {"on_each_member's_sign": {"agree": 5, "disagree": 0}, "on_each_pair's_order": {"agree": 10, "disagree": 0}, "mean_difference": 0.29, "mean_absolute_difference_as_percent_of_the_mean_size": 3.1, "mean_absolute_difference_in_changes_between_members_as_percent_of_their_mean_size": 0.8}}}, {"quantity": "the lasting energy of the relaxed slab and of all that left it, in eV", "methods_and_checks": ["Single points in VASP on structures from one r²SCAN trajectory for each member, counted from the slab at rest and the projectile far away. All the methods share those structures, and what an impact leaves is partly chance, so their agreement doesn't make a jump between members a trend. No such energy has been checked against a measurement. The periodic cells are small, which can change what leaves and the damage. Such cells were tested against much larger ones with Ar, on a learned potential. Where either cell lost an atom off its top, both lost as many in about 70%. The counts of broken bonds differed by 28% of their mean. Bonds are judged by distance."], "members": [{"member": "a point 0.1 Å from the highest Si atom", "r²SCAN": 3.4, "r²SCAN+rVV10": 3.35, "PBEsol": 3.05, "RPBE": 3.19}, {"member": "a point 0.1 Å from the highest atom, which is F", "note": "Its own record lists a doubt.", "r²SCAN": 4.67, "r²SCAN+rVV10": 4.62, "PBEsol": 4.28, "RPBE": 4.61}, {"member": "a point 0.1 Å from the middle of the widest gap between the top atoms", "note": "Its own record lists a doubt.", "r²SCAN": 4.83, "r²SCAN+rVV10": 4.9, "PBEsol": 4.55, "RPBE": 4.25}, {"member": "point 1 of an evenly scattered sequence", "note": "Its own record lists a doubt.", "r²SCAN": 3.64, "r²SCAN+rVV10": 3.62, "PBEsol": 3.3, "RPBE": 3.48}, {"member": "point 2 of an evenly scattered sequence", "note": "Its own record lists a doubt.", "r²SCAN": 2.88, "r²SCAN+rVV10": 2.87, "PBEsol": 2.65, "RPBE": 2.72}], "agreement": {"margin": 0.3, "all methods": {"on_each_member's_sign": {"agree": 5, "disagree": 0}, "on_each_pair's_order": {"agree": 8, "disagree": 0, "too_close_to_tell": 2}}, "r²SCAN+rVV10 against r²SCAN": {"on_each_member's_sign": {"agree": 5, "disagree": 0}, "on_each_pair's_order": {"agree": 8, "disagree": 0, "too_close_to_tell": 2}, "mean_difference": -0.012, "mean_absolute_difference_as_percent_of_the_mean_size": 1.0, "mean_absolute_difference_in_changes_between_members_as_percent_of_their_mean_size": 5.4}, "PBEsol against r²SCAN": {"on_each_member's_sign": {"agree": 5, "disagree": 0}, "on_each_pair's_order": {"agree": 8, "disagree": 0, "too_close_to_tell": 2}, "mean_difference": -0.318, "mean_absolute_difference_as_percent_of_the_mean_size": 8.2, "mean_absolute_difference_in_changes_between_members_as_percent_of_their_mean_size": 7.5}, "RPBE against r²SCAN": {"on_each_member's_sign": {"agree": 5, "disagree": 0}, "on_each_pair's_order": {"agree": 8, "disagree": 0, "too_close_to_tell": 2}, "mean_difference": -0.234, "mean_absolute_difference_as_percent_of_the_mean_size": 6.0, "mean_absolute_difference_in_changes_between_members_as_percent_of_their_mean_size": 21.1}}}]}